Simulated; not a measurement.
{"formula": "Tl2MnTe3O12", "space_group": "R-3m", "property": "effective masses", "method": {"name": "r²SCAN without spin–orbit coupling or phonons, as the bare bands' conductivity masses, averaged over each edge's carriers at 300 K", "program": "The DFT code and BoltzTraP2 26.3.1", "known_error": "We have no test on magnets or on bands as narrow as its holes', whose masses depend strongly on the functional, and whose real carriers often hop as small polarons."}, "notes": ["A carrier's mass is the harmonic mean over directions.", "The distance to the next band is the least at one k-point, among the states within 0.1 eV of the edge.", "The moments are held in their order, which a real crystal may have lost at 300 K. Another order, even of nearly the same energy, can halve or double a heavy mass.", "The remaining notes are on the crystal's structure and ground state.", "r²SCAN can choose the wrong magnetic order, or give one to a crystal that really has none."], "caution": "Some of these results are doubtful; see the notes after them.", "values": {"electron_mass_mₑ": 1.1, "electron_masses_by_direction_mₑ": {"in the ab plane": 1.4, "along c": 0.82}, "electron_density_of_states_mass_mₑ": 2.4, "effective_density_of_conduction_states_at_300_K_per_cm3": 9.5e+19, "distance_to_the_next_conduction_band_of_its_spin_eV": 0.52, "hole_mass_mₑ": 4.7, "hole_masses_by_direction_mₑ": {"in the ab plane": 7.4, "along c": 2.8}, "hole_density_of_states_mass_mₑ": 7.8, "effective_density_of_valence_states_at_300_K_per_cm3": 5.5e+20, "distance_to_the_next_valence_band_of_its_spin_eV": 0.0}, "structure": {"cell": {"a": 7.149, "c": 17.007}, "sites": [["Tl", "6c", 0, 0, 0.365], ["Mn", "3a", 0, 0, 0], ["Te", "9d", 0.5, 0, 0.5], ["O", "18h", 0.1279, 0.8721, 0.9401], ["O", "18h", 0.1311, 0.8689, 0.1949]], "relaxed_in": "r²SCAN", "starting_structure": "a guess, made by putting other elements into another crystal's structure, and relaxing or resizing it with learned potentials"}, "ground_state": {"method": "r²SCAN", "program": "dft", "energy_above_hull_meV_per_atom": 0, "magnetic_order": "antiferromagnetic"}, "notes_on_the_results": {"notes": ["HSE06 puts a band edge in another valley, so the masses may differ from these.", "The magnetic cell is twice as large as the crystal's primitive cell. That folds the bands, so the next band can be the same one, brought from another wavevector.", "The remaining notes are on the crystal's structure and ground state.", "The spins lie 7.0 Å or more apart and hardly couple, so they would be paramagnetic at all but the lowest temperatures.", "Without a U, the gap in r²SCAN of a compound with moments on an open d shell can be several times too narrow."]}, "run_times": {"this_property": ["r²SCAN single point with band energies, 5 runs (36 atoms, 98 k-points, spin-polarised): from 32 s (bands at 16 k-points) to 5.3 min (bands at 320 k-points) on 16 vCPUs (Intel Xeon), summing to 17 min.", "BoltzTraP2, band interpolation and Boltzmann transport (36 atoms, 20 bands, 356 irreducible k-points): 4 s on 4 vCPUs (AMD EPYC).", "Together these used 4.6 vCPU-hours."]}}